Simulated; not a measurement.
{"reaction": "SiH2Cl2 + GeH2 → GeH3SiHCl2", "what": "Insertion in the gas: GeH2 inserts into the Si–H bond.", "about": "One reaction of two uncharged molecules in the gas. The first is a precursor for atomic layer or chemical vapour deposition, a fragment of one or the product of its earlier exchanges, and the other a co-reactant, etchant, by-product or radical that it may meet. Such reactions run where doses overlap, and are only analogues of those on a surface. The reaction was listed by rule, so the same pair may react faster in another way, and its molecules may never have been made. Each is taken as a monomer, though some, such as BH3 and many of Al's, dimerise. Formulas show which atoms are joined, and no multiple bonds.", "method": {"program": "PySCF 2.15.1, in Gaussian basis sets with density fitting. Elements beyond Kr have scalar-relativistic core potentials, and lighter ones no relativity.", "search": "The learned potential OrbMol-v2 searched each molecule's shapes, conformers and spins. It sought the path from random guesses with the bonds half made, and by drawing the free molecules together, and followed each saddle down on both sides. Isomers of one complex are taken to interconvert freely.", "structures": "The lowest few forms of each molecule and the lowest path's saddles were relaxed in ωB97X-D3(BJ), in def2-TZVP with def2-SVP on C and H. So were that path's intermediates, and the reactants' complex and the deepest one where the potential binds them by over 34 kJ/mol, in one whole spin. That functional also gave the harmonic vibrations (by finite differences), the dipoles, the Mayer bond orders and the Hirshfeld charges, whose free atoms are spherical, spin-restricted Hartree–Fock ones.", "energies": "Single points on those structures in def2-TZVPD, with no counterpoise correction. ωB97M-V is the main method, and each molecule has the spin that is lowest in it. Open shells are unrestricted, and so is a singlet saddle, pair's complex or molecule with a partly filled d shell, where ωB97X-D3(BJ) finds that lower. Those states were tested for stability only in that functional, from which the others start. The d⁰ molecules of Cr, Ru and Os were tested too, unless a doubt says otherwise, but are taken as open shells only where all four functionals prefer that by 8 kJ/mol or more, since exact exchange favours it. Other singlet molecules are restricted and untested. r²SCAN has no exact exchange, and usually puts barriers too low. Spin–orbit coupling is left out, but for the levels of free O, OH and halogen atoms, which are from separate first-order PBE0 runs in our DFT code.", "CCSD(T)": "On restricted Hartree–Fock orbitals with a frozen core, in def2-TZVPP, plus MP2's change on going to def2-QZVPP. It isn't extrapolated to a complete basis. Transition metals' outer s and p shells, and the d shells of Ga to Br and In to I, are correlated in these valence bases with no counterpoise correction, which overbinds their saddles and complexes (by up to 26 kJ/mol, or 39%, in a few tests in MP2).", "thermal_terms": "Ideal gases at 1 bar, of rigid rotors with unscaled harmonic vibrations, each in one conformer. The entropy of modes under about 100 cm⁻¹ is damped by Grimme's formula. All the methods share these terms.", "rates": "Transition-state theory from the free reactants over each saddle, with Eckart's tunnelling. That is in series with their meeting, as hard spheres 5 Å across, and with the products' parting, by detailed balance with such a meeting (or for a single product, with its falling apart at kT/h). They're forward rates, in the limit of high pressure, with any complex in a steady state. An error of 10 kJ/mol changes one eightfold at 300 °C. The shared entropies' error can be tenfold too, and isn't in the spread."}, "known_errors": ["Against measurements on small molecules, ωB97M-V missed three of our five marks. Its reaction enthalpies are off by 7 kJ/mol on average (8%) in 27 cases with no transition metal, which passed, and by 20 (24%) in 14 with one, which missed. Its 16 rates of abstraction are off threefold on average, which passed. Its 12 other rates are off twentyfold, and their changes between like cases by 106%, which missed. The worst are its only two of transition metals: Ti(NMe2)4 with NH3 is ten million times too slow, for no known reason, and Fe(CO)4 with H2, which changes spin, 20,000 times too fast. Its 20 activation energies are off by 7 kJ/mol (42%), which missed. In that order CCSD(T), which lacks that Ti case, is off by 6%, 16%, elevenfold, eightfold and 21%. Four more cases have no calculated rate. Nearly all the rates are of silanes and germanes, and none is of Mo, W, Ru, Rh or Ir, nor of an exchange between centres, a silylation, an addition to an oxo or a transfer of O.", "In 47 random cases with a rate, most of them small, a separate search from other random starts gave one over ten times higher in 1 (2%), by 300,000 times, and over ten times lower in 2.", "DFT refines only the potential's lowest saddle for a stage, unless that fails. "], "molecules": {"SiH2Cl2": {"spin": "singlet", "reacting_bonds": ["Si–H 1.47 Å, order 0.94"], "charges_e": ["Si +0.35"], "dipole_D": 1.23, "symmetry_number": 2}, "GeH2": {"spin": "singlet", "dipole_D": 0.05, "symmetry_number": 2}, "GeH3SiHCl2": {"spin": "singlet", "reacting_bonds": ["Si–Ge 2.36 Å, order 0.96", "Ge–H 1.54 Å, order 0.95"], "charges_e": ["Si +0.26", "Ge +0.18"], "dipole_D": 1.48, "symmetry_number": 1}}, "the_parted_bond_in_the_product": "Si–H 3.22 Å, order 0.00", "reaction_enthalpy_at_298_K_kJ_mol": {"ωB97M-V": -165.4, "PW6B95-D3(BJ)": -170.7, "PBE0-D3(BJ)": -188.9, "r²SCAN-D4": -191.6, "CCSD(T)": -175.5, "range": "26.2 kJ/mol, 15% of their mean size", "signs": "agree"}, "of_which_zero_point_kJ_mol": 11.7, "reaction_entropy_at_298_K_J_mol_K": -143.8, "ωB97M-V_reaction_free_energy_at_1_bar_kJ_mol": {"100 °C": -111.3, "200 °C": -96.5, "300 °C": -81.8, "400 °C": -67.2}, "paths": [{"whole_spin": "singlet", "tries": 240, "path": "The lowest found. A lower one may exist.", "stages": [{"saddle_between": "the reactants' complex and the product, by descents in DFT", "imaginary_mode_cm-1": "181i", "enthalpy_over_the_free_reactants_at_298_K_kJ_mol": {"ωB97M-V": -11.6, "PW6B95-D3(BJ)": -23.8, "PBE0-D3(BJ)": -36.4, "r²SCAN-D4": -43.1, "CCSD(T)": -17.5, "range": "31.5 kJ/mol, 119% of their mean size", "signs": "agree"}, "of_which_zero_point_kJ_mol": 6.0, "entropy_at_298_K_J_mol_K": -152.1, "parting": ["Si–H 1.64 Å, order 0.55"], "forming": ["Si–Ge 2.48 Å, order 0.67", "Ge–H 1.80 Å, order 0.40"], "charge_on_the_first_reactants_atoms_e": 0.03, "structure_Å": "Cl 0.00 0.00 0.00; Si 1.15 1.21 -1.17; H 2.41 0.46 -1.33; H 1.96 2.44 -0.46; Cl 0.48 1.50 -3.07; Ge 0.45 3.40 -0.22; H 0.98 3.48 1.25; H 1.29 4.51 -0.93"}], "lowest_complexes_found": [{"what": "the reactants' complex", "enthalpy_over_the_free_reactants_at_298_K_kJ_mol": {"ωB97M-V": -34.0, "PW6B95-D3(BJ)": -39.3, "PBE0-D3(BJ)": -42.0, "r²SCAN-D4": -42.5, "range": "8.5 kJ/mol, 22% of their mean size", "signs": "agree"}, "entropy_at_298_K_J_mol_K": -135.3, "parting": ["Si–H 1.47 Å, order 0.95"], "forming": ["Si–Ge 3.41 Å, order 0.09", "Ge–H 3.42 Å, order 0.00"], "other_bonds_between_the_two": ["Cl–Ge 2.63 Å, order 0.30"], "charge_on_the_first_reactants_atoms_e": 0.12}]}], "rates": {"°C": [100, 200, 300, 400], "log10_rate_constant_cm3_per_molecule_and_s": {"ωB97M-V": [-12.8, -12.9, -13.0, -13.0], "PW6B95-D3(BJ)": [-11.1, -11.6, -11.9, -12.1], "PBE0-D3(BJ)": [-9.7, -10.3, -10.8, -11.1], "r²SCAN-D4": [-9.5, -9.7, -10.2, -10.6], "CCSD(T)": [-11.9, -12.3, -12.5, -12.6], "range": [3.3, 3.2, 2.8, 2.4]}, "ωB97M-V_log10_chance_per_collision": [-3.3, -3.5, -3.6, -3.7], "ωB97M-V_limited_at_300_°C_by": "a saddle", "ωB97M-V_tunnelling_factor_at_the_highest_saddle": [1.0, 1.0, 1.0, 1.0]}, "doubts": ["A single product has to lose its energy in collisions, so at a reactor's low pressure the rate can be far lower, or the product may fall apart in another way.", "Some of these results are doubtful; see the notes after them."], "notes_on_the_results": {"doubts": ["DFT didn't confirm the potential's lowest saddle for a stage of the singlet path, so the one given is from its next, which was up to 39 kJ/mol higher.", "Its highest saddle lies below the free reactants in electronic energy, where transition-state theory overstates the rate. No barrier was sought on the way into the complex before it."]}, "run_times": ["search over shapes, conformers and spins, with the learned potential OrbMol-v2, 3 runs (3 to 8 atoms): 9 to 14 s each on 4 vCPUs (Intel Xeon).", "ωB97X-D3(BJ) relaxations and vibrations, and single points in four functionals, in PySCF, 2 runs (3 to 5 atoms): 19 to 66 s each on 4 vCPUs (AMD EPYC).", "ωB97X-D3(BJ) relaxations and vibrations, and single points in four functionals, in PySCF (8 atoms): 168 s on 8 vCPUs (Intel Xeon).", "search for a reaction's path, with the learned potential OrbMol-v2, 2 runs (8 atoms): 140 to 258 s each on 16 vCPUs (AMD EPYC).", "ωB97X-D3(BJ) saddle search and vibrations, and single points in four functionals, in PySCF (8 atoms): 1,357 s on 8 vCPUs (AMD EPYC).", "ωB97X-D3(BJ) relaxation of a complex, its vibrations, and single points in four functionals, in PySCF (8 atoms): 207 s on 8 vCPUs (AMD EPYC).", "CCSD(T) in a triple-zeta basis, and MP2 in that and a quadruple-zeta one, in PySCF, 2 runs (8 atoms): 388 to 542 s each on 8 vCPUs (AMD EPYC, Intel Xeon).", "CCSD(T) in a triple-zeta basis, and MP2 in that and a quadruple-zeta one, in PySCF, 2 runs (3 to 5 atoms): 7 to 63 s each on 4 vCPUs (AMD EPYC)."]}